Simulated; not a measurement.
{"reaction": "Ir(acac) + CH3CH2I → Ir(C2H5)(acac)I", "what": "Oxidative addition in the gas: the metal inserts into the C–I bond of CH3CH2I.", "abbreviations": {"acac": "acetylacetonate, C5H7O2"}, "about": "One reaction of two uncharged molecules in the gas. The first is a precursor for atomic layer or chemical vapour deposition, a fragment of one or the product of its earlier exchanges, and the other a co-reactant, etchant, by-product or radical that it may meet. Such reactions run where doses overlap, and are only analogues of those on a surface. The reaction was listed by rule, so the same pair may react faster in another way, and its molecules may never have been made. Each is taken as a monomer, though some, such as BH3 and many of Al's, dimerise. Formulas show which atoms are joined, and no multiple bonds.", "method": {"program": "PySCF 2.15.1, in Gaussian basis sets with density fitting. Elements beyond Kr have scalar-relativistic core potentials, and lighter ones no relativity.", "search": "The learned potential OrbMol-v2 searched each molecule's shapes, conformers and spins. It sought the path from random guesses with the bonds half made, and by drawing the free molecules together, and followed each saddle down on both sides. Isomers of one complex are taken to interconvert freely.", "structures": "The lowest few forms of each molecule and the lowest path's saddles were relaxed in ωB97X-D3(BJ), in def2-TZVP with def2-SVP on C and H. So were that path's intermediates, and the reactants' complex and the deepest one where the potential binds them by over 34 kJ/mol, in one whole spin. That functional also gave the harmonic vibrations (by finite differences), the dipoles, the Mayer bond orders and the Hirshfeld charges, whose free atoms are spherical, spin-restricted Hartree–Fock ones.", "energies": "Single points on those structures in def2-TZVPD, with no counterpoise correction. ωB97M-V is the main method, and each molecule has the spin that is lowest in it. Open shells are unrestricted, and so is a singlet saddle, pair's complex or molecule with a partly filled d shell, where ωB97X-D3(BJ) finds that lower. Those states were tested for stability only in that functional, from which the others start. The d⁰ molecules of Cr, Ru and Os were tested too, unless a doubt says otherwise, but are taken as open shells only where all four functionals prefer that by 8 kJ/mol or more, since exact exchange favours it. Other singlet molecules are restricted and untested. r²SCAN has no exact exchange, and usually puts barriers too low. Spin–orbit coupling is left out, but for the levels of free O, OH and halogen atoms, which are from separate first-order PBE0 runs in our DFT code.", "thermal_terms": "Ideal gases at 1 bar, of rigid rotors with unscaled harmonic vibrations, each in one conformer. The entropy of modes under about 100 cm⁻¹ is damped by Grimme's formula. All the methods share these terms.", "rates": "Transition-state theory from the free reactants over each saddle, with Eckart's tunnelling. That is in series with their meeting, as hard spheres 5 Å across, and with the products' parting, by detailed balance with such a meeting (or for a single product, with its falling apart at kT/h). They're forward rates, in the limit of high pressure, with any complex in a steady state. An error of 10 kJ/mol changes one eightfold at 300 °C. The shared entropies' error can be tenfold too, and isn't in the spread."}, "known_errors": ["Against measurements on small molecules, ωB97M-V missed three of our five marks. Its reaction enthalpies are off by 7 kJ/mol on average (8%) in 27 cases with no transition metal, which passed, and by 20 (24%) in 14 with one, which missed. Its 16 rates of abstraction are off threefold on average, which passed. Its 12 other rates are off twentyfold, and their changes between like cases by 106%, which missed. The worst are its only two of transition metals: Ti(NMe2)4 with NH3 is ten million times too slow, for no known reason, and Fe(CO)4 with H2, which changes spin, 20,000 times too fast. Its 20 activation energies are off by 7 kJ/mol (42%), which missed. In that order CCSD(T), which lacks that Ti case, is off by 6%, 16%, elevenfold, eightfold and 21%. Four more cases have no calculated rate. Nearly all the rates are of silanes and germanes, and none is of Mo, W, Ru, Rh or Ir, nor of an exchange between centres, a silylation, an addition to an oxo or a transfer of O.", "In 47 random cases with a rate, most of them small, a separate search from other random starts gave one over ten times higher in 1 (2%), by 300,000 times, and over ten times lower in 2.", "DFT refines only the potential's lowest saddle for a stage, unless that fails. "], "molecules": {"Ir(acac)": {"spin": "singlet", "charges_e": ["Ir +0.05"], "dipole_D": 2.35, "symmetry_number": 2}, "CH3CH2I": {"spin": "singlet", "reacting_bonds": ["C–I 2.13 Å, order 1.03"], "charges_e": ["C -0.08"], "dipole_D": 1.91, "symmetry_number": 1}, "Ir(C2H5)(acac)I": {"spin": "singlet", "reacting_bonds": ["Ir–C 2.00 Å, order 0.98", "Ir–I 2.58 Å, order 0.89"], "charges_e": ["Ir +0.20"], "dipole_D": 6.79, "symmetry_number": 1}}, "the_parted_bond_in_the_product": "C–I 3.38 Å, order 0.02", "reaction_enthalpy_at_298_K_kJ_mol": {"ωB97M-V": -348.5, "PW6B95-D3(BJ)": -345.1, "PBE0-D3(BJ)": -355.0, "r²SCAN-D4": -361.9, "range": "16.8 kJ/mol, 5% of their mean size", "signs": "agree"}, "of_which_zero_point_kJ_mol": 1.5, "reaction_entropy_at_298_K_J_mol_K": -183.2, "ωB97M-V_reaction_free_energy_at_1_bar_kJ_mol": {"100 °C": -279.4, "200 °C": -260.2, "300 °C": -241.1, "400 °C": -222.1}, "paths": [{"whole_spin": "singlet", "tries": 248, "path": "The lowest that one search found. A lower one may exist.", "another_search": "Those tries were in two searches, and the other's path is 1.1 powers of ten slower at 300 °C in ωB97M-V.", "stages": [{"no_barrier": "On the potential the free reactants can fall together into the product with no barrier. ωB97X-D3(BJ) single points at 22 places on that approach, from +4 to -377 kJ/mol over those molecules in their lowest spins, show none over 4 kJ/mol, though one between two of them wouldn't show, and that functional and basis tend to bind more than ωB97M-V does."}]}], "rates": {"caution": "Some of these results are doubtful; see the notes after them.", "no_saddle": "The methods enter only by the reaction's free energy, so their agreement says nothing of the rate's error.", "°C": [100, 200, 300, 400], "log10_rate_constant_cm3_per_molecule_and_s": {"hard spheres": [-9.7, -9.6, -9.6, -9.5]}, "ωB97M-V_log10_chance_per_collision": [0.0, 0.0, 0.0, 0.0], "ωB97M-V_limited_at_300_°C_by": "the reactants' meeting, so this is only a ceiling, and the need to line up can make the real rate far lower", "notes_on_the_results": {"caution": ["The other search's path has a saddle, whose enthalpy in ωB97M-V is -50 kJ/mol over the free reactants, and gives a log10 rate constant of -10.7 at 300 °C. The path here may go through as narrow a pass, whose entropy its ceiling leaves out, so the real rate may be as low as that."]}}, "doubts": ["A single product has to lose its energy in collisions, so at a reactor's low pressure the rate can be far lower, or the product may fall apart in another way.", "Only side-on paths were sought, and none by attack on the carbon's back or by radicals.", "Some of these results are doubtful; see the notes after them."], "notes_on_the_results": {"doubts": ["The other search's path has a saddle, whose enthalpy in ωB97M-V is -50 kJ/mol over the free reactants, and gives a log10 rate constant of -10.7 at 300 °C. The path here may go through as narrow a pass, whose entropy its ceiling leaves out, so the real rate may be as low as that."]}, "run_times": ["search over shapes, conformers and spins, with the learned potential OrbMol-v2, 3 runs (8 to 23 atoms): 19 to 110 s each on 4 vCPUs (AMD EPYC, Intel Xeon).", "ωB97X-D3(BJ) relaxations and vibrations, and single points in four functionals, in PySCF (15 atoms): 2,078 s on 8 vCPUs (AMD EPYC).", "ωB97X-D3(BJ) relaxations and vibrations, and single points in four functionals, in PySCF (8 atoms): 100 s on 4 vCPUs (AMD EPYC).", "ωB97X-D3(BJ) relaxations and vibrations, and single points in four functionals, in PySCF (23 atoms): 3,371 s on 16 vCPUs (AMD EPYC).", "search for a reaction's path, with the learned potential OrbMol-v2, 2 runs (23 atoms): 1,068 to 1,139 s each on 16 vCPUs (AMD EPYC, Intel Xeon).", "ωB97X-D3(BJ) saddle search and vibrations, and single points in four functionals, in PySCF (23 atoms): 3,034 s on 16 vCPUs (AMD EPYC).", "ωB97X-D3(BJ) relaxation of a complex, in PySCF, 2 runs (23 atoms): 1,419 to 1,433 s each on 16 vCPUs (AMD EPYC).", "ωB97X-D3(BJ) single points along a path, in PySCF (23 atoms): 1,101 s on 16 vCPUs (AMD EPYC)."]}